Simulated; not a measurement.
{"formula": "PdZr2S4", "space_group": "Cm", "property": "elastic stiffness", "method": {"name": "r²SCAN, from the stresses under strains of about 1% with the atoms relaxed, at 0 K", "program": "dft", "known_error": "In our tests of r²SCAN on semiconductors and insulators without moments, the bulk modulus was typically 6% from the measured one (167 crystals), and the shear modulus 4%, mostly too high (57)."}, "notes": ["The constants are the independent ones, in Voigt's notation, with x along a and y in the plane of a and b.", "The first three moduli are a polycrystal's, as Hill's means of Reuss's and Voigt's bounds, and they give the sound speeds and the Debye temperature. The hydrostatic bulk modulus is a single crystal's, in the limit of zero pressure. The minimum conductivity is Cahill's estimate of what vibrations alone would carry in the same solid fully disordered, at high temperature, and isn't the crystal's.", "An elastically stable crystal can still have unstable vibrations."], "caution": "Some of these results are doubtful; see the notes after them.", "structure": {"cell": {"a": 13.867, "b": 3.749, "c": 6.446, "beta": 117.38}, "sites": [["Pd", "2a", 0, 0, 0], ["Zr", "2a", 0.1886, 0, 0.5173], ["Zr", "2a", 0.6691, 0, 0.0126], ["S", "2a", 0.0626, 0, 0.7158], ["S", "2a", 0.2952, 0, 0.2902], ["S", "2a", 0.5651, 0, 0.2605], ["S", "2a", 0.7988, 0, 0.8093]], "relaxed_in": "r²SCAN", "starting_structure": "a guess, made by putting other elements into another crystal's structure, and relaxing or resizing it with learned potentials"}, "values": {"bulk_modulus_GPa": 64.9, "shear_modulus_GPa": 27.1, "young_modulus_GPa": 71.3, "poisson_ratio": 0.32, "elastically_stable": true, "elastic_constants_GPa": {"C11": 83.7, "C12": 34.5, "C13": 49.6, "C22": 145, "C23": 50.6, "C33": 106, "C44": 45.3, "C55": 34.1, "C66": 17.5, "C15": 2.9, "C25": -4.6, "C35": -25.1, "C46": -14.7}, "density_g_per_cm3": 4.66, "hydrostatic_bulk_modulus_GPa": 62.6, "bulk_modulus_bounds_GPa": [62.6, 67.2], "shear_modulus_bounds_GPa": [21.4, 32.7], "universal_anisotropy_index": 2.7, "bulk_over_shear_modulus": 2.4, "young_moduli_along_x_y_z_GPa": [52.6, 118, 50.8], "linear_compressibilities_along_x_y_z_per_TPa": [7.3, 3.45, 5.22], "longitudinal_sound_speed_km_per_s": 4.66, "transverse_sound_speed_km_per_s": 2.41, "mean_sound_speed_km_per_s": 2.7, "debye_temperature_K": 290, "minimum_lattice_thermal_conductivity_W_per_m_K": 0.69}, "ground_state": {"method": "r²SCAN", "program": "dft", "energy_above_hull_meV_per_atom": 15, "magnetic_order": "none"}, "notes_on_the_results": {"notes": ["The crystal is so anisotropic that its polycrystal's shear modulus, and what follows from that, is only a rough guide.", "The remaining notes are on the crystal's structure and ground state.", "At its size, the gap in r²SCAN is typically 20 to 40% too narrow, by our tests, and can be under half the real one."]}, "run_times": {"this_property": ["r²SCAN relaxation in a fixed cell for the elastic constants, 9 runs (7 atoms, 384 k-points): from 14 s to 59 s (both of those: 6 steps) on 16 vCPUs, summing to 4.5 min.", "r²SCAN single point for the elastic constants (7 atoms, 384 k-points): 31 s on 4 vCPUs (Intel Xeon).", "Together these used 74 vCPU-minutes."]}}